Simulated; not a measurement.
{"material": "Pm-3m SrTiO₃(100) on Fm-3m MnSe(100)", "family": "junctions of semiconductors and insulators", "design": {"substrate": "MnSe", "film": "SrTiO3", "fit": 1}, "method": "One abrupt interface between two stoichiometric slabs in vacuum, at 0 K, with the film strained to the substrate. Indices are on the axes of each space group's standard setting. Each crystal was relaxed beforehand in r²SCAN+rVV10 in VASP. The learned potential PET-MAD ranked its faces and endings, and with D3 chose the arrangement, and but for magnetic metals and some other magnets set the film's thinning and inner displacements and each slab's far face, which DFT holds as they are. r²SCAN+rVV10 in our DFT code (PAW, 480 eV, dipole correction) relaxed up to 6 Å on each side of the interface, and the same atoms of each slab alone, for up to three pairs of endings. The values are those of the pair with the highest work of separation less the cost of its two cuts, which is the potential's less what the bare slabs gain in DFT. Band edges are those of the unstrained bulk crystals in HSE06, plus any spin–orbit shift from r²SCAN in VASP, lined up by the atoms' potentials in each slab's middle, and followed to the interface along any field there.", "check_against_measurements": {"summary": "The valence offsets were compared with published measurements on 103 pairs, whatever face was measured, and the conduction offsets on 40, many of them derived from measured gaps. They were 0.91 and 0.93 eV off (root mean square). Half of the valence offsets were within 0.38 eV, but 19 missed by over 1 eV, and the worst by 3.9 eV. Sorted afterwards, those with a face that is said to be made neutral by a partly filled plane, or with a warning of a field, did no better than predicting no change, and those with a gap of over 6 eV were about 1.2 eV off. The work and the dipole are unchecked. About a fifth of the library was added after this comparison: most of its magnets, ordered alloys and semimetals, every crystal of over 24 atoms, and those with Pr, Nd or a noble gas.", "properties": {"valence offset": {"bar": "missed, with a mean error in a change of 0.92 eV, against a bar of 0.35 and 1.76 for predicting no change", "least_change_taken_as_resolved": "0.95 eV"}, "conduction offset": {"bar": "missed, with a mean error in a change of 0.70 eV, against a bar of 0.35 and 1.42 for predicting no change", "least_change_taken_as_resolved": "0.95 eV"}}}, "known_limit": "Our DFT code often warns that a k-mesh, which is shifted off Γ, lacks the crystal's symmetry. For 107 bulk crystals with that warning, the HSE06 gaps were within 0.1 eV of VASP's. Its effect on the slabs is untested.", "warnings": ["HSE06 can miss a magnet's gap by over 1 eV. It makes those of iron(III)'s and chromium(III)'s oxides too wide, and those of manganese(II)'s compounds too narrow.", "Nothing tests how far the two crystals would react in time, or whether this interface could be grown. Other faces, endings or oxygen contents can give very different values."], "caution": "Some of these results are doubtful; see the notes after them.", "substrate": {"formula": "MnSe", "space_group": "Fm-3m", "lattice_lengths_A": [5.398, 5.398, 5.398], "face": "(100)", "cells_in_the_ending": 1, "outer_planes_before_relaxing": "Mn₂Se₂, Mn₂Se₂ at 2.7 Å", "on_the_relaxed_bare_face": "each element's outermost atom lies at a depth of 0.0 Å for Se and 0.3 Å for Mn", "space_group_note": "The group is that without the spins. The cell was relaxed in a magnetic order of lower symmetry.", "hse06_gap_eV": 2.2, "r2scan_rvv10_gap_without_spin_orbit_coupling_eV": 1.45, "spin_orbit_coupling_included": true, "bare_ionisation_energy_eV": 4.96, "bare_electron_affinity_eV": 2.76}, "film": {"formula": "SrTiO3", "space_group": "Pm-3m", "lattice_lengths_A": [3.902, 3.902, 3.902], "face": "(100)", "cells_in_the_ending": 1, "outer_planes_before_relaxing": "SrO, TiO₂ at 2.0 Å", "on_the_relaxed_bare_face": "each element's outermost atom lies at a depth of 0.0 Å for O, 0.2 Å for Sr and 1.9 Å for Ti", "note": "The lattice lengths are the unstrained crystal's, and the bare levels the strained film's.", "hse06_gap_eV": 3.34, "r2scan_rvv10_gap_without_spin_orbit_coupling_eV": 2.27, "spin_orbit_coupling_included": true, "bare_ionisation_energy_eV": 4.52, "bare_electron_affinity_eV": 1.19}, "fit": "2 cells of SrTiO₃(100) on 1 of MnSe(100), with [010] along [011], in 29.1 Å² and 86 atoms; the film is strained by −2.1% and −2.2% in the plane and +1.6% along its normal", "values": {"valence_offset_eV": -2.92, "conduction_offset_eV": -1.78, "work_of_separation_J_per_m2": 1.12, "shortest_distance_across_A": 2.27, "interface_dipole_eV": -3.36, "alignment": "staggered (type II), with the lower conduction edge in SrTiO₃ and the higher valence edge in MnSe"}, "standard_errors": {"valence_offset_eV": 0.2, "conduction_offset_eV": 0.2, "interface_dipole_eV": 0.2}, "definitions": {"valence_offset_eV": "The film's valence edge less the substrate's.", "conduction_offset_eV": "The film's conduction edge less the substrate's.", "work_of_separation_J_per_m2": "The energy to part the interface into two relaxed slabs, with the film still strained.", "shortest_distance_across_A": "The shortest distance between an atom of the substrate and one of the film.", "interface_dipole_eV": "How far joining raises the film's levels against the substrate's, from where a common vacuum level puts them.", "standard_errors": "Rough allowances for tied endings, a field in a slab, charge in r²SCAN's bands or a semimetal's gap on the k-mesh. They aren't statistical, and leave out the method's own error."}, "search": ["the learned potential PET-MAD, with D3's dispersion, relaxed 32 placings of 2 pairs of endings, and has a work of separation of 1.31 J/m² for this one", "MnSe ends, before relaxing and in one cell of its face, in Mn₂Se₂, Mn₂Se₂ at 2.7 Å", "SrTiO₃ ends, before relaxing and in one cell of its face, in SrO, TiO₂ at 2.0 Å", "the potential has no spin, and was given Mg in place of Mn"], "other_endings": ["in the same DFT with SrTiO₃ ending in TiO₂, SrO at 2.0 Å, which ranks 0.06 J/m² behind: valence offset −2.79 eV, conduction offset −1.65 eV, dipole −0.67 eV and work of separation 1.06 J/m², with a bare ionisation energy of 7.08 eV for SrTiO₃ and O–Mn nearest across (its joined cell's furthest atom, of Mn, moved 1.27 Å; less sure, for charge in r²SCAN's own bands and a rearranged joined cell)"], "bonding": "shortest distance across 2.27 Å (O–Mn, the film's atom first); contacts within 1.17 times their covalent radii and 0.7 Å of both atoms' shortest: O–Mn 6.9 per nm² at 2.27–2.28 Å, Sr–Se 6.9 per nm² at 2.89 Å", "magnetism": ["bulk MnSe is antiferromagnetic, with 4.4 µB on Mn, which came lowest from 3 collinear starts in VASP's r²SCAN before it was relaxed, by 59 meV for each magnetic atom; longer and non-collinear orders weren't tried, and the real crystal's may differ", "in our DFT code's spheres, which differ from VASP's, its magnetic atoms nearest the interface have 4.2 µB on Mn, against 4.3 µB on Mn at the bare face; inside the slab they have 4.4 µB on Mn", "MnSe's cells are counted as magnetic ones, and its slab's moments needn't cancel", "MnSe's spin–orbit shifts are for one arbitrary direction of its spins", "with spins started as in the bulk, the joined cell has 0.0 µB, and its parts 0.0"], "moments_of_the_structures_atoms_bohr_magnetons": [4.36, 0.02, -4.36, -0.02, 4.38, -0.01, -4.38, 0.01, 4.36, 0.0, -4.36, -0.0, 4.35, -0.0, -4.35, 0.0, 4.35, -0.0, -4.35, 0.0, 4.35, -0.0, -4.35, 0.0, 4.36, -0.0, -4.36, 0.0, 4.34, -0.0, -4.34, 0.0, 4.17, -0.01, -4.16, 0.01, 0.0, -0.0, -0.0, -0.0, 0.0, 0.0, 0.0, 0.0, -0.0, 0.0, 0.0, -0.0, 0.0, 0.0, 0.0, 0.0, -0.0, -0.0, -0.0, 0.0, 0.01, 0.0, 0.0, -0.0, 0.03, -0.0, -0.0, -0.0, 0.0, 0.0, -0.0, 0.0, 0.0, 0.0, -0.0, -0.0, 0.0, 0.0, 0.0, -0.0, -0.0, 0.0, 0.0, 0.0, -0.0, -0.01, -0.0, -0.0, 0.0, -0.03], "structure": {"cell_A": [[3.82, 0.0, 0.0], [0.0, 7.63, 0.0], [0.0, 0.0, 56.0]], "symbols": "Mn Se Mn Se Mn Se Mn Se Mn Se Mn Se Mn Se Mn Se Mn Se Mn Se Mn Se Mn Se Mn Se Mn Se Mn Se Mn Se Mn Se Mn Se Ti O O Sr O Ti O O Sr O Ti O O Sr O Ti O O Sr O Ti O O Sr O Ti O O Sr O Ti O O Sr O Ti O O Sr O Ti O O Sr O Ti O O Sr O", "substrate_atoms": 36, "positions_from_the_learned_potential_A": [[3.82, 7.61, 7.14], [1.91, 1.88, 6.92], [3.82, 3.79, 7.14], [1.91, 5.69, 6.92], [1.91, 1.88, 9.67], [3.82, 3.79, 9.78], [1.91, 5.7, 9.67], [3.82, 7.6, 9.78], [0.0, 3.79, 12.48], [1.91, 5.7, 12.48], [0.0, 7.6, 12.48], [1.91, 1.88, 12.48], [1.91, 5.7, 15.18], [0.0, 7.61, 15.18], [1.91, 1.88, 15.18], [0.0, 3.79, 15.18], [-0.0, 7.61, 17.88], [1.91, 1.89, 17.88], [0.0, 3.8, 17.88], [1.91, 5.7, 17.88], [1.91, 1.89, 20.58], [0.0, 3.8, 20.58], [1.91, 5.71, 20.58], [-0.0, 7.62, 20.58], [-0.0, 3.81, 23.28], [1.91, 5.71, 23.28], [-0.0, 7.62, 23.28], [1.91, 1.9, 23.28], [1.91, 5.72, 25.98], [0.0, 7.63, 26.01], [1.91, 1.91, 25.98], [0.0, 3.81, 26.02], [0.01, 7.62, 29.11], [1.91, 1.9, 28.66], [0.0, 3.81, 29.11], [1.91, 5.71, 28.66], [0.01, 7.62, 48.97], [1.92, 7.63, 49.07], [0.01, 1.91, 49.08], [1.92, 1.9, 47.2], [0.01, 7.63, 47.11], [3.82, 7.63, 45.11], [1.92, 7.63, 45.13], [0.01, 1.9, 45.14], [1.92, 1.9, 43.17], [0.01, 7.63, 43.17], [0.01, 7.63, 41.18], [1.92, 7.63, 41.18], [0.01, 1.9, 41.18], [1.92, 1.9, 39.2], [0.01, 7.63, 39.2], [0.01, 7.63, 37.22], [1.92, 7.63, 37.22], [0.01, 1.9, 37.22], [1.91, 1.9, 35.29], [0.01, 7.62, 35.24], [0.0, 7.63, 33.25], [1.92, 7.62, 33.29], [0.01, 1.9, 33.29], [1.91, 1.91, 31.53], [0.01, 7.62, 31.24], [0.01, 3.81, 48.97], [1.92, 3.81, 49.07], [0.01, 5.72, 49.08], [1.92, 5.72, 47.2], [0.01, 3.81, 47.11], [3.82, 3.81, 45.11], [1.92, 3.81, 45.13], [0.01, 5.72, 45.14], [1.92, 5.72, 43.17], [0.01, 3.81, 43.17], [0.01, 3.81, 41.18], [1.92, 3.81, 41.18], [0.01, 5.72, 41.18], [1.92, 5.72, 39.2], [0.01, 3.81, 39.2], [0.01, 3.81, 37.22], [1.92, 3.81, 37.22], [0.01, 5.72, 37.22], [1.91, 5.72, 35.29], [0.01, 3.81, 35.24], [0.0, 3.81, 33.26], [1.92, 3.81, 33.29], [0.01, 5.72, 33.29], [1.91, 5.72, 31.53], [0.01, 3.81, 31.24]], "relaxed_positions_A": [[3.82, 7.61, 7.14], [1.91, 1.88, 6.92], [3.82, 3.79, 7.14], [1.91, 5.69, 6.92], [1.91, 1.88, 9.67], [3.82, 3.79, 9.78], [1.91, 5.7, 9.67], [3.82, 7.6, 9.78], [0.0, 3.79, 12.48], [1.91, 5.7, 12.48], [0.0, 7.6, 12.48], [1.91, 1.88, 12.48], [1.91, 5.7, 15.18], [0.0, 7.61, 15.18], [1.91, 1.88, 15.18], [0.0, 3.79, 15.18], [0.0, 7.61, 17.88], [1.91, 1.89, 17.88], [0.0, 3.8, 17.88], [1.91, 5.7, 17.88], [1.91, 1.89, 20.58], [0.0, 3.8, 20.58], [1.91, 5.71, 20.58], [0.0, 7.62, 20.58], [0.0, 3.81, 23.28], [1.91, 5.71, 23.28], [0.0, 7.62, 23.28], [1.91, 1.9, 23.28], [1.91, 5.74, 25.94], [0.0, 7.63, 26.03], [1.91, 1.93, 25.94], [0.0, 3.82, 26.03], [0.0, 7.62, 28.99], [1.91, 1.9, 28.62], [0.0, 3.81, 28.99], [1.91, 5.71, 28.62], [0.01, 7.62, 48.98], [1.92, 7.63, 49.08], [0.01, 1.9, 49.1], [1.92, 1.9, 47.21], [0.01, 7.62, 47.12], [3.82, 7.62, 45.13], [1.92, 7.62, 45.15], [0.01, 1.9, 45.15], [1.92, 1.9, 43.18], [0.01, 7.62, 43.18], [0.01, 7.62, 41.2], [1.92, 7.62, 41.2], [0.01, 1.9, 41.2], [1.92, 1.9, 39.21], [0.01, 7.62, 39.21], [0.01, 7.62, 37.23], [1.92, 7.62, 37.23], [0.01, 1.9, 37.23], [1.92, 1.9, 35.29], [0.01, 7.62, 35.26], [0.01, 7.62, 33.25], [1.92, 7.62, 33.3], [0.01, 1.9, 33.3], [1.92, 1.9, 31.51], [0.01, 7.62, 31.27], [0.01, 3.8, 48.98], [1.92, 3.81, 49.08], [0.01, 5.72, 49.1], [1.92, 5.71, 47.21], [0.01, 3.81, 47.12], [3.82, 3.81, 45.13], [1.92, 3.81, 45.15], [0.01, 5.72, 45.15], [1.92, 5.72, 43.18], [0.01, 3.81, 43.18], [0.01, 3.81, 41.2], [1.92, 3.81, 41.2], [0.01, 5.72, 41.2], [1.92, 5.72, 39.21], [0.01, 3.81, 39.21], [0.01, 3.81, 37.23], [1.92, 3.81, 37.23], [0.01, 5.72, 37.23], [1.92, 5.72, 35.29], [0.01, 3.81, 35.26], [0.01, 3.81, 33.25], [1.92, 3.81, 33.3], [0.01, 5.72, 33.3], [1.92, 5.72, 31.51], [0.01, 3.81, 31.27]], "largest_force_eV_per_A": 0.03}, "notes_on_the_results": {"warnings": ["The slab of SrTiO₃ carries a field, by which its levels are put 0.13 eV lower at the interface than in its middle. The values are less sure for that.", "In the slab of SrTiO₃, the elements' potentials have shifted from the bulk's by amounts that differ by 0.27 eV, and their mean places its edges.", "Alone, the slab of SrTiO₃ has states deep in its gap, as a face that isn't fully reconstructed does. Its bare levels, the dipole and the work may therefore be far from a real surface's, and so may the line-up where the crystals hardly bond.", "In r²SCAN's narrower gaps the two crystals' bands overlap, so charge that passes between them may make the offsets too small."]}, "run_times": ["structure search with the learned potential PET-MAD and D3 (86 atoms): 151 s on 16 vCPUs (Intel Xeon).", "r²SCAN+rVV10 potentials and edges of a bulk crystal in our DFT code, 2 runs (4 to 5 atoms): 4 to 10 s each on 16 vCPUs (AMD EPYC).", "HSE06 band edges of a bulk crystal in our DFT code, 2 runs (4 to 5 atoms): 5 to 18 s each on 16 vCPUs (AMD EPYC, Intel Xeon).", "r²SCAN+rVV10 relaxation of a slab in our DFT code, 5 runs (36 to 86 atoms): 29 to 386 s each on 16 vCPUs (AMD EPYC).", "r²SCAN+rVV10 single point of a slab in our DFT code, 5 runs (36 to 86 atoms): 42 to 404 s each on 16 vCPUs (AMD EPYC, Intel Xeon)."]}